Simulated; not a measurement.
{"formula": "NaCmBr4", "space_group": "P-1", "property": "magnetic ordering temperature, exchange couplings and magnons", "method": {"name": "r²SCAN+rVV10 fit to collinear orders' energies, with a classical Monte Carlo", "program": "The DFT code and UppASD 6.0.2", "known_error": "Our tests had too few crystals with such spins to give its error."}, "notes": ["The couplings are from the energies of collinear orders, with the relaxed crystal held. 16 runs were made, in cells of up to 24 atoms. The k-meshes have 16 to 36 points.", "The Curie–Weiss temperature is much rougher than an ordering temperature, and can have the wrong sign where couplings compete.", "With the same couplings, quantum spins S would have mean-field and Curie–Weiss temperatures (S + 1)/S times as large as these classical ones.", "The remaining notes are on the crystal's structure and ground state.", "Nearly all the compounds of Cm from which the hull is built are copies of like elements' compounds, so a missing competing phase is likelier than usual.", "The gap of a halide in r²SCAN+rVV10 is typically 25 to 35% too narrow, by our tests.", "With spin–orbit coupling a gap in r²SCAN+rVV10 is usually too narrow, so it needn't be nearer the real one than the gap without.", "r²SCAN+rVV10 can choose the wrong magnetic order, or give one to a crystal that really has none."], "caution": "Some of these results are doubtful; see the notes after them.", "structure": {"cell": {"a": 6.892, "b": 7.115, "c": 7.386, "alpha": 90.06, "beta": 88.37, "gamma": 80.43}, "sites": [["Na", "2i", 0.2224, 0.1823, 0.0505], ["Cm", "2i", 0.2095, 0.6991, 0.4411], ["Br", "2i", 0.0618, 0.5003, 0.7559], ["Br", "2i", 0.0903, -0.0011, 0.7181], ["Br", "2i", 0.4011, 0.7771, 0.1177], ["Br", "2i", 0.4203, 0.2983, 0.3862]], "relaxed_in": "r²SCAN+rVV10", "starting_structure": "a guess, made by putting other elements into another crystal's structure, with its cell estimated from like compounds, by learned potentials and a fit to DFT's volumes"}, "values": {"neel_temperature_K": null}, "ground_state": {"method": "r²SCAN+rVV10", "program": "dft", "energy_above_hull_meV_per_atom": 23, "magnetic_order": "antiferromagnetic"}, "notes_on_the_results": {"notes": ["Because of the f moments of Cm, none of the figures below is given as a value.", "They are fitted to E = −Σ J e·e over pairs of unit vectors, so a positive J favours parallel spins. There are 7 couplings, out to 7.4 Å, which take in those of longer bonds. Of the couplings, 3 are too small to tell from none, and taken as none. The fit misses the energies by 0.01 meV per spin, where those energies span 3.0 meV per spin. The spins are Cm 7.0 μB, by the orders' net moments. Spin–orbit coupling is left out, and the functional describes the f moments of Cm badly, so what follows may be far from the truth.", "The chief couplings in meV, each with the first atom's number of such neighbours and how their spins lie: Cm–Cm −1.75 (1 at 4.44 Å, opposed), −0.77 (1 at 4.61 Å, opposed), +0.53 (1 at 4.81 Å, parallel), −0.01 (1 at 6.40 Å, parallel).", "All of one atom's couplings add up to: Cm +3.04 meV. In such a sum each counts as positive where it favours this order. In the model, parallel spins lie 2.5 meV per spin above this order, with the structure held.", "In the model this order is stable against every small turn, so no spiral, canting or other order lies lower.", "In a classical Monte Carlo (UppASD) it orders at 3.3 K, against 12 K in mean field. In one direction its order has next to no stiffness, since its layers or chains are hardly coupled or since couplings cancel, and a lone layer or chain of such spins never quite orders. So the Monte Carlo's figure is only an estimate: the temperature at which the order spreads across the finite sample that was simulated, or across one of its layers. Whether and where the real crystal orders would depend on its anisotropy and on quantum fluctuations, which are left out. The Curie–Weiss temperature is −7.8 K for these classical spins.", "Magnons, by UppASD's linear spin-wave theory without anisotropy: their band is 0.98 meV wide, and long waves travel at 0.36 km/s in the fastest direction. The long waves' speed in the slowest direction couldn't be settled."]}, "run_times": {"this_property": ["r²SCAN+rVV10 single point, 16 runs (spin-polarised): from 30 s to 84 s (both of those: 24 atoms, 18 k-points) on 16 vCPUs, summing to 14 min.", "UppASD, classical Heisenberg Monte Carlo temperature scan with the model's ground state and spin waves (4 spins and 8 couplings per cell, supercells of some thousands of spins): 43 s on 16 vCPUs (AMD EPYC).", "Together these used 3.9 vCPU-hours."]}}